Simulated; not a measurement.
{"formula": "Cs2UO2Se2", "space_group": "C2/m", "property": "lattice thermal conductivity", "of": {"temperature_K": 300}, "method": {"name": "the phonons' Boltzmann equation with three-phonon, four-phonon and isotope scattering, and wave-like tunnelling between branches, on forces from r²SCAN+rVV10", "program": "The DFT code, phono3py 4.13 and FourPhonon 1.3, with our own scripts for the force constants", "known_error": "In our test of r²SCAN near 300 K on 44 crystals that are bonded in three dimensions, it lay typically 13% above single crystals' measured values and 50% above polycrystals', and one in ten was off by a factor of 2."}, "notes": ["The crystal is taken as perfectly ordered, and any mixing of its elements on one kind of site, as in a solid solution, would usually lower the conductivity, and greatly if their masses differ widely.", "The conductivity is a mean over directions, for the perfect lattice as it is at 0 K, whether or not that survives to this temperature.", "The force constants were fitted to the forces in 206 randomly displaced supercells, with Born charges found by perturbation theory with r²SCAN.", "The strongest bonds set the cubic forces' share, which says little of a loosely held atom.", "The carriers' medians are weighted by the heat that each mode carries, and that of the free path needn't be the product of the other two. These medians follow whichever modes still carry the heat, so more scattering can raise them.", "The carriers' speed along a direction is only its part that way, and the figures that name no direction are of the mean.", "Branches are counted from the lowest at each wavevector.", "The phonons' mesh has 1,710 wavevectors, and a listed mode's share of the heat is that of all its equivalent wavevectors together. The modes nearest Γ also stand for the longer waves that the mesh misses, so their shares, and those of the lowest frequencies, depend on the mesh.", "Tunnelling between branches is in the conductivity, and is left out of the shares of the heat and of the medians.", "Wavevectors q are in the reciprocal axes of the conventional cell.", "The vibrations are calculated without spin–orbit coupling, which can shift them with such heavy atoms.", "The remaining notes are on the crystal's structure and ground state.", "The gap in r²SCAN+rVV10 is typically 20 to 30% too narrow, by our tests.", "With spin–orbit coupling a gap in r²SCAN+rVV10 is usually too narrow, so it needn't be nearer the real one than the gap without."], "caution": "Some of these results are doubtful; see the notes after them.", "values": {"conductivity_W_per_m_K": 1.5, "conductivity_by_axis_W_per_m_K": {"a": 1.3, "b": 2.2, "c": 1.0}, "principal_conductivities_W_per_m_K": [0.99, 1.3, 2.2], "isotopically_pure_conductivity_W_per_m_K": 1.5, "conductivity_in_100_nm_grains_W_per_m_K": 1.2, "conductivity_by_axis_within_one_100_nm_grain_W_per_m_K": {"a": 0.98, "b": 1.8, "c": 0.74}, "frequency_below_which_heat_is_carried_in_100_nm_grains_cm-1": {"50%": 41, "90%": 161}, "percent_of_heat_by_the_lowest_three_branches_in_100_nm_grains": 66, "lattice_thermal_diffusivity_mm2_per_s": 1.2, "isochoric_heat_capacity_MJ_per_m3_K": 1.29, "heat_carriers": {"median_free_path_nm": 14, "median_speed_km_per_s": 1.4, "median_lifetime_ps": 9.3, "percent_of_heat_capacity_that_carries_half_the_heat": 2.6}, "heat_carriers_along_the_best_direction": {"median_speed_km_per_s": 1.1, "median_lifetime_ps": 7.4, "percent_of_heat_capacity_that_carries_half_the_heat": 2.9}, "heat_carriers_along_the_worst_direction": {"median_speed_km_per_s": 1.0, "median_lifetime_ps": 13, "percent_of_heat_capacity_that_carries_half_the_heat": 0.53}, "frequency_below_which_heat_is_carried_cm-1": {"50%": 35, "90%": 153}, "percent_of_heat_by_frequency_cm-1": {"0 to 20": 28, "20 to 40": 30, "40 to 60": 19, "60 to 80": 8, "80 to 100": 3, "100 to 120": 0, "120 to 140": 0, "140 to 160": 2, "160 to 180": 4, "over 180": 4}, "percent_of_heat_by_branch": {"1": 21, "2": 24, "3": 27, "4": 2, "5": 3, "6": 2, "7 to 21": 19}, "modes_that_carry_the_most_heat": [{"branch": 3, "at": "q = (0, 1/19, 0)", "equivalent_wavevectors": 2, "frequency_cm-1": 13, "speed_km_per_s": 3.1, "lifetime_ps": 110, "percent_of_heat": 2.8}, {"branch": 1, "at": "q = (0, 0, 1/9)", "equivalent_wavevectors": 2, "frequency_cm-1": 7, "speed_km_per_s": 1.2, "lifetime_ps": 460, "percent_of_heat": 2.2}, {"branch": 3, "at": "q = (1/5, 0, 0)", "equivalent_wavevectors": 2, "frequency_cm-1": 15, "speed_km_per_s": 2.7, "lifetime_ps": 74, "percent_of_heat": 1.8}, {"branch": 3, "at": "q = (1/5, 0, −1/9)", "equivalent_wavevectors": 2, "frequency_cm-1": 14, "speed_km_per_s": 2.6, "lifetime_ps": 74, "percent_of_heat": 1.7}, {"branch": 2, "at": "q = (0, 1/19, 1/9)", "equivalent_wavevectors": 4, "frequency_cm-1": 10, "speed_km_per_s": 1.5, "lifetime_ps": 120, "percent_of_heat": 1.4}, {"branch": 3, "at": "q = (0, 0, 1/9)", "equivalent_wavevectors": 2, "frequency_cm-1": 14, "speed_km_per_s": 2.6, "lifetime_ps": 51, "percent_of_heat": 1.1}, {"branch": 3, "at": "q = (1/5, 1/19, −1/9)", "equivalent_wavevectors": 4, "frequency_cm-1": 18, "speed_km_per_s": 2.6, "lifetime_ps": 26, "percent_of_heat": 1.0}, {"branch": 2, "at": "q = (1/5, 1/19, 0)", "equivalent_wavevectors": 4, "frequency_cm-1": 12, "speed_km_per_s": 1.8, "lifetime_ps": 54, "percent_of_heat": 0.9}], "heat_capacity_weighted_anharmonic_linewidth_percent_of_frequency": 2.1, "cubic_forces_at_classical_thermal_displacements_percent_of_harmonic": 18, "four_phonon_percent_of_heat_carrying_phonons_scattering": 14, "tunnelling_percent_of_conductivity": 4}, "structure": {"cell": {"a": 13.687, "b": 4.272, "c": 8.036, "beta": 119.86}, "sites": [["Cs", "4i", 0.1784, 0, 0.7001], ["U", "2a", 0, 0, 0], ["O", "4i", 0.1475, 0, 0.0634], ["Se", "4i", 0.4581, 0, 0.7366]], "relaxed_in": "r²SCAN+rVV10", "starting_structure": "a guess, made by putting other elements into another crystal's structure, and relaxing or resizing it with learned potentials"}, "ground_state": {"method": "r²SCAN+rVV10", "program": "dft", "energy_above_hull_meV_per_atom": 0, "magnetic_order": "none"}, "notes_on_the_results": {"notes": ["The direction of the lowest principal value lies 5° from the normal to a and b.", "The conductivity would be 24% higher without four-phonon scattering, and 4% lower in the relaxation-time approximation.", "Our own correction for the longest sound waves, which phono3py's mesh samples poorly, gives 8% of the conductivity.", "The grains' walls are taken to scatter every phonon. The conductivity in grains includes 0.06 W/(m K) of tunnelling, which was calculated again with the walls' scattering added to the modes' widths. The values by axis within one grain include tunnelling.", "Tunnelling isn't calculated again for the mean values without four-phonon scattering and with one isotope of each element, but is held at 0.06 W/(m K).", "By the fitted force constants, the lowest optical mode at Γ is 50 cm⁻¹, moving the atoms mostly along b, with 99% of its kinetic energy on Cs; and the lowest mode of the waves that double the cell, at q = (0, 0, 1/2), is 21 cm⁻¹, moving the atoms mostly along a, with 38% of its kinetic energy on U, 32% on Cs and 24% on Se. Under 40 cm⁻¹ the fit can be off by tens of cm⁻¹, and can hide a weak instability. A mode can be low because its atoms are heavy, so these shares needn't show which atom is held most loosely.", "A separate calculation of its harmonic spectrum, by frozen waves, found no imaginary mode at its own wavevectors."]}, "run_times": {"this_property": ["Drawing of randomly displaced supercells: 2 s on 4 vCPUs (AMD EPYC).", "r²SCAN+rVV10 single point, 166 runs: from 5 s (21 atoms, 18 k-points) to 38 s (35 atoms, 18 k-points) on 16 vCPUs, summing to 48 min.", "r²SCAN+rVV10 single point, 44 runs (21 atoms): from 31 s to 45 s (both of those: 12 k-points) on 4 vCPUs (Intel Xeon), summing to 28 min.", "r²SCAN DFPT permittivity and Born charges with their ground state (7 atoms, 120 k-points, 160-point k-mesh for the field's response in a reduced basis, 256-point k-mesh for the sum of the electric susceptibility): 89 s on 16 vCPUs (AMD EPYC).", "phono3py and FourPhonon, phonon Boltzmann transport with three-phonon scattering and randomly sampled four-phonon processes, after a fit of force constants to given forces (7 atoms, 1,710 three-phonon q-points): 6.0 min on 16 vCPUs (Intel Xeon).", "Together these used 17 vCPU-hours."]}}